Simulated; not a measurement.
{"material": "P4₂/mnm MnF₂(100) on P2₁/c SrBiO₃(010)", "family": "junctions of semiconductors and insulators", "design": {"substrate": "SrBiO3", "film": "MnF2", "fit": 1}, "method": "One abrupt interface between two stoichiometric slabs in vacuum, at 0 K, with the film strained to the substrate. Indices are on the axes of each space group's standard setting. Each crystal was relaxed beforehand in r²SCAN+rVV10 in VASP. The learned potential PET-MAD ranked its faces and endings, and with D3 chose the arrangement, and but for magnetic metals and some other magnets set the film's thinning and inner displacements and each slab's far face, which DFT holds as they are. r²SCAN+rVV10 in our DFT code (PAW, 480 eV, dipole correction) relaxed up to 6 Å on each side of the interface, and the same atoms of each slab alone, for up to three pairs of endings. The values are those of the pair with the highest work of separation less the cost of its two cuts, which is the potential's less what the bare slabs gain in DFT. Band edges are those of the unstrained bulk crystals in HSE06, plus any spin–orbit shift from r²SCAN in VASP, lined up by the atoms' potentials in each slab's middle, and followed to the interface along any field there.", "check_against_measurements": {"summary": "The valence offsets were compared with published measurements on 103 pairs, whatever face was measured, and the conduction offsets on 40, many of them derived from measured gaps. They were 0.91 and 0.93 eV off (root mean square). Half of the valence offsets were within 0.38 eV, but 19 missed by over 1 eV, and the worst by 3.9 eV. Sorted afterwards, those with a face that is said to be made neutral by a partly filled plane, or with a warning of a field, did no better than predicting no change, and those with a gap of over 6 eV were about 1.2 eV off. The work and the dipole are unchecked. About a fifth of the library was added after this comparison: most of its magnets, ordered alloys and semimetals, every crystal of over 24 atoms, and those with Pr, Nd or a noble gas.", "properties": {"valence offset": {"bar": "missed, with a mean error in a change of 0.92 eV, against a bar of 0.35 and 1.76 for predicting no change", "least_change_taken_as_resolved": "0.95 eV"}, "conduction offset": {"bar": "missed, with a mean error in a change of 0.70 eV, against a bar of 0.35 and 1.42 for predicting no change", "least_change_taken_as_resolved": "0.95 eV"}}}, "warnings": ["Spin–orbit coupling may close or invert SrBiO₃'s gap, which these edges don't allow for, so they may be out by a few tenths of an eV.", "HSE06 can miss a magnet's gap by over 1 eV. It makes those of iron(III)'s and chromium(III)'s oxides too wide, and those of manganese(II)'s compounds too narrow.", "Nothing tests how far the two crystals would react in time, or whether this interface could be grown. Other faces, endings or oxygen contents can give very different values."], "caution": "Some of these results are doubtful; see the notes after them.", "substrate": {"formula": "SrBiO3", "space_group": "P2_1/c", "lattice_lengths_A": [5.937, 6.121, 10.35], "face": "(010)", "cells_in_the_ending": 1, "outer_planes_before_relaxing": "O, O at 0.6 Å, SrO at 1.6 Å, Bi₂O at 2.0 Å (the cut goes through a plane of O₂, and leaves it partly filled, with O)", "on_the_relaxed_bare_face": "each element's outermost atom lies at a depth of 0.0 Å for O, 0.8 Å for Sr and 1.3 Å for Bi", "hse06_gap_eV": 1.09, "r2scan_rvv10_gap_without_spin_orbit_coupling_eV": 0.68, "spin_orbit_coupling_included": true, "bare_ionisation_energy_eV": 5.34, "bare_electron_affinity_eV": 4.25}, "film": {"formula": "MnF2", "space_group": "P4_2/mnm", "lattice_lengths_A": [4.835, 4.835, 3.29], "face": "(100)", "cells_in_the_ending": 1, "outer_planes_before_relaxing": "F, Mn at 0.9 Å, F at 1.9 Å, F at 2.4 Å", "on_the_relaxed_bare_face": "each element's outermost atom lies at a depth of 0.0 Å for F and 0.9 Å for Mn", "space_group_note": "The group is that without the spins. The cell was relaxed in a magnetic order of lower symmetry.", "note": "The lattice lengths are the unstrained crystal's, and the bare levels the strained film's.", "hse06_gap_eV": 4.82, "r2scan_rvv10_gap_without_spin_orbit_coupling_eV": 2.88, "spin_orbit_coupling_included": false, "bare_ionisation_energy_eV": 7.29, "bare_electron_affinity_eV": 2.47}, "fit": "3 cells of MnF₂(100) on 1 of SrBiO₃(010), with [01-1] along [100], in 50.3 Å² and 152 atoms; the film is strained by +4.9% and +0.5% in the plane and −3.0% along its normal", "values": {"valence_offset_eV": -1.11, "conduction_offset_eV": 2.61, "work_of_separation_J_per_m2": 1.44, "shortest_distance_across_A": 1.95, "interface_dipole_eV": 0.83, "alignment": "straddling (type I), with the lower conduction edge in SrBiO₃ and the higher valence edge in SrBiO₃"}, "standard_errors": {}, "definitions": {"valence_offset_eV": "The film's valence edge less the substrate's.", "conduction_offset_eV": "The film's conduction edge less the substrate's.", "work_of_separation_J_per_m2": "The energy to part the interface into two relaxed slabs, with the film still strained.", "shortest_distance_across_A": "The shortest distance between an atom of the substrate and one of the film.", "interface_dipole_eV": "How far joining raises the film's levels against the substrate's, from where a common vacuum level puts them."}, "search": ["the learned potential PET-MAD, with D3's dispersion, relaxed 64 placings of 2 pairs of endings, and has a work of separation of 1.23 J/m² for this one", "SrBiO₃ ends, before relaxing and in one cell of its face, in O, O at 0.6 Å, SrO at 1.6 Å, Bi₂O at 2.0 Å (the cut goes through a plane of O₂, and leaves it partly filled, with O)", "MnF₂ ends, before relaxing and in one cell of its face, in F, Mn at 0.9 Å, F at 1.9 Å, F at 2.4 Å", "the potential has no spin, and was given Zn in place of Mn", "in the search, magnetic MnF₂ kept its bulk's structure throughout"], "other_endings": ["in the same DFT with SrBiO₃ ending in O₂, SrO at 1.0 Å, Bi₂O at 1.4 Å, Sr at 1.6 Å, which ranks 0.19 J/m² behind: valence offset −0.51 eV, conduction offset +3.22 eV, dipole +1.52 eV and work of separation 1.23 J/m², with a bare ionisation energy of 5.26 eV for SrBiO₃ and Mn–O nearest across (its joined cell's furthest atom, of O, moved 1.42 Å; less sure, for a field in a slab, a rearranged joined cell and the start of a reaction or of mixing)"], "bonding": "shortest distance across 1.95 Å (Mn–O, the film's atom first); contacts within 1.17 times their covalent radii and 0.7 Å of both atoms' shortest: Mn–O 4.0 per nm² at 1.95–2.01 Å, F–Sr 6.0 per nm² at 2.38–2.58 Å", "magnetism": ["bulk MnF₂ is antiferromagnetic, with 4.6 µB on Mn, which came lowest from 7 collinear starts in VASP's r²SCAN before it was relaxed, by 15 meV for each magnetic atom; longer and non-collinear orders weren't tried, and the real crystal's may differ", "in our DFT code's spheres, which differ from VASP's, its magnetic atoms nearest the interface have 4.0 to 4.2 µB on Mn, against 4.1 µB on Mn at the bare face; inside the slab they have 4.2 µB on Mn", "MnF₂'s cells are counted as magnetic ones, and its slab's moments needn't cancel", "with spins started as in the bulk, the joined cell has 0.0 µB, and its parts 0.0"], "moments_of_the_structures_atoms_bohr_magnetons": [0.0, -0.0, 0.0, -0.0, -0.0, -0.0, 0.0, 0.0, 0.0, 0.0, 0.0, 0.0, 0.0, 0.0, 0.0, 0.0, 0.0, 0.0, 0.0, 0.0, 0.0, 0.0, 0.0, 0.0, 0.0, 0.0, 0.0, -0.0, 0.0, 0.0, 0.0, 0.0, 0.0, 0.0, 0.0, 0.0, 0.0, -0.0, 0.0, 0.0, 0.0, 0.0, 0.0, 0.0, 0.0, 0.0, 0.0, -0.0, 0.0, 0.0, 0.0, 0.0, 0.0, 0.0, 0.0, 0.0, 0.0, -0.0, 0.0, 0.0, 0.0, 0.0, 0.0, 0.0, 0.0, 0.0, 0.0, 0.0, 0.01, 0.0, 0.0, 0.0, 0.0, 0.02, 0.0, 0.01, 0.03, 0.0, 0.04, 0.02, -0.06, -4.16, -0.01, 0.01, 4.18, 0.02, -0.02, -4.18, -0.02, 0.02, 4.17, 0.02, -0.02, -4.17, -0.02, 0.02, 4.17, 0.02, -0.02, -4.17, -0.02, 0.02, 4.15, 0.06, -0.06, -4.16, -0.01, 0.01, 4.18, 0.02, -0.02, -4.18, -0.02, 0.02, 4.17, 0.02, -0.02, -4.17, -0.02, 0.02, 4.18, 0.02, -0.02, -4.24, -0.03, 0.03, 4.05, 0.07, -0.06, -4.16, -0.01, 0.01, 4.18, 0.02, -0.02, -4.17, -0.02, 0.02, 4.17, 0.02, -0.02, -4.17, -0.02, 0.02, 4.17, 0.02, -0.02, -4.14, -0.01, 0.02, 3.96, 0.05], "structure": {"cell_A": [[5.937, 0.0, 0.0], [-0.0, 8.479, 0.0], [0.0, 0.0, 56.0]], "symbols": "O O Sr O Bi Bi O Sr O O O O Sr O Bi Bi O Sr O O O O Sr O Bi Bi O Sr O O O O Sr O Bi Bi O Sr O O O O Sr O Bi Bi O Sr O O O O Sr O Bi Bi O Sr O O O O Sr O Bi Bi O Sr O O O O Sr O Bi Bi O Sr O O F Mn F F Mn F F Mn F F Mn F F Mn F F Mn F F Mn F F Mn F F Mn F F Mn F F Mn F F Mn F F Mn F F Mn F F Mn F F Mn F F Mn F F Mn F F Mn F F Mn F F Mn F F Mn F F Mn F F Mn F", "substrate_atoms": 80, "positions_from_the_learned_potential_A": [[4.6, 4.27, 6.58], [1.9, 3.98, 6.87], [3.13, 6.04, 7.37], [5.72, 2.25, 8.39], [0.16, 0.11, 7.82], [0.2, 4.25, 7.86], [0.58, 6.33, 8.06], [3.34, 2.41, 7.92], [4.07, 8.33, 8.12], [4.12, 4.81, 9.23], [0.83, 0.13, 9.82], [1.09, 4.11, 9.85], [5.89, 6.33, 10.58], [3.36, 2.26, 10.52], [2.95, 4.3, 10.88], [2.85, 0.01, 10.85], [2.37, 6.31, 11.21], [5.91, 2.18, 11.02], [4.69, 4.68, 12.02], [4.83, 7.99, 12.15], [1.86, 3.75, 12.6], [1.72, 0.44, 12.74], [3.05, 6.37, 13.6], [5.32, 2.02, 13.65], [0.0, 0.0, 13.91], [5.94, 4.24, 13.91], [0.62, 6.46, 14.16], [2.89, 2.11, 14.22], [4.22, 8.04, 15.08], [4.08, 4.73, 15.21], [1.11, 0.49, 15.66], [1.25, 3.8, 15.8], [5.86, 6.35, 16.66], [3.58, 2.22, 16.71], [2.97, 4.24, 16.97], [2.97, 0.0, 16.97], [2.35, 6.26, 17.22], [0.08, 2.13, 17.28], [4.69, 4.68, 18.14], [4.83, 7.99, 18.27], [1.86, 3.75, 18.72], [1.72, 0.44, 18.86], [3.05, 6.37, 19.72], [5.32, 2.02, 19.77], [0.0, 0.0, 20.03], [5.94, 4.24, 20.03], [0.62, 6.46, 20.28], [2.89, 2.11, 20.34], [4.22, 8.04, 21.2], [4.08, 4.73, 21.33], [1.11, 0.49, 21.78], [1.25, 3.8, 21.92], [5.86, 6.35, 22.78], [3.58, 2.22, 22.83], [2.97, 4.24, 23.09], [2.97, 0.0, 23.09], [2.35, 6.26, 23.34], [0.08, 2.13, 23.4], [4.69, 4.68, 24.26], [4.83, 7.99, 24.39], [1.86, 3.75, 24.84], [1.72, 0.44, 24.98], [2.96, 6.42, 25.87], [5.3, 2.0, 25.83], [5.93, 0.02, 26.13], [5.84, 4.24, 26.13], [0.44, 6.44, 26.2], [2.91, 2.11, 26.47], [4.29, 7.99, 27.38], [3.9, 4.51, 27.19], [1.14, 0.57, 27.85], [0.95, 4.1, 28.62], [5.85, 6.43, 28.79], [3.63, 1.83, 28.8], [2.93, 4.69, 29.13], [2.96, 8.4, 29.22], [2.23, 6.61, 28.37], [0.02, 1.97, 29.56], [3.95, 6.85, 30.29], [1.69, 0.64, 30.66], [5.47, 3.5, 49.42], [3.7, 4.36, 48.5], [3.91, 2.39, 47.58], [4.9, 5.22, 47.07], [2.71, 1.54, 46.15], [2.5, 3.5, 45.23], [5.47, 3.5, 44.73], [3.7, 4.36, 43.81], [3.91, 2.39, 42.89], [4.9, 5.22, 42.38], [2.71, 1.54, 41.46], [2.5, 3.5, 40.54], [5.47, 3.5, 40.04], [3.7, 4.36, 39.12], [3.91, 2.39, 38.2], [4.9, 5.22, 37.69], [2.71, 1.54, 36.77], [2.5, 3.5, 35.85], [5.47, 3.5, 35.35], [3.7, 4.36, 34.43], [3.91, 2.39, 33.51], [4.9, 5.22, 33.0], [0.73, 4.36, 32.08], [2.5, 3.5, 31.16], [3.49, 6.33, 49.42], [1.72, 7.19, 48.5], [1.94, 5.22, 47.58], [2.93, 8.05, 47.07], [0.73, 4.36, 46.15], [0.52, 6.33, 45.23], [3.49, 6.33, 44.73], [1.72, 7.19, 43.81], [1.94, 5.22, 42.89], [2.93, 8.05, 42.38], [0.73, 4.36, 41.46], [0.52, 6.33, 40.54], [3.49, 6.33, 40.04], [1.72, 7.19, 39.12], [1.94, 5.22, 38.2], [2.93, 8.05, 37.69], [0.73, 4.36, 36.77], [0.52, 6.33, 35.85], [3.49, 6.33, 35.35], [1.72, 7.19, 34.43], [1.94, 5.22, 33.51], [2.93, 8.05, 33.0], [4.69, 7.19, 32.08], [0.52, 6.33, 31.16], [1.51, 0.68, 49.42], [5.68, 1.54, 48.5], [5.89, 8.05, 47.58], [0.95, 2.39, 47.07], [4.69, 7.19, 46.15], [4.48, 0.68, 45.23], [1.51, 0.68, 44.73], [5.68, 1.54, 43.81], [5.89, 8.05, 42.89], [0.95, 2.39, 42.38], [4.69, 7.19, 41.46], [4.48, 0.68, 40.54], [1.51, 0.68, 40.04], [5.68, 1.54, 39.12], [5.89, 8.05, 38.2], [0.95, 2.39, 37.69], [4.69, 7.19, 36.77], [4.48, 0.68, 35.85], [1.51, 0.68, 35.35], [5.68, 1.54, 34.43], [5.89, 8.05, 33.51], [0.95, 2.39, 33.0], [2.71, 1.54, 32.08], [4.48, 0.68, 31.16]], "relaxed_positions_A": [[4.6, 4.27, 6.58], [1.9, 3.98, 6.87], [3.13, 6.04, 7.37], [5.72, 2.25, 8.39], [0.16, 0.11, 7.82], [0.2, 4.25, 7.86], [0.58, 6.33, 8.06], [3.34, 2.41, 7.92], [4.07, 8.33, 8.12], [4.12, 4.81, 9.23], [0.83, 0.13, 9.82], [1.09, 4.11, 9.85], [5.89, 6.33, 10.58], [3.36, 2.26, 10.52], [2.95, 4.3, 10.88], [2.85, 0.01, 10.85], [2.37, 6.31, 11.21], [5.91, 2.18, 11.02], [4.69, 4.68, 12.02], [4.83, 7.99, 12.15], [1.86, 3.75, 12.6], [1.72, 0.44, 12.74], [3.05, 6.37, 13.6], [5.32, 2.02, 13.65], [0.0, 0.0, 13.91], [5.94, 4.24, 13.91], [0.62, 6.46, 14.16], [2.89, 2.11, 14.22], [4.22, 8.04, 15.08], [4.08, 4.73, 15.21], [1.11, 0.49, 15.66], [1.25, 3.8, 15.8], [5.86, 6.35, 16.66], [3.58, 2.22, 16.71], [2.97, 4.24, 16.97], [2.97, 0.0, 16.97], [2.35, 6.26, 17.22], [0.08, 2.13, 17.28], [4.69, 4.68, 18.14], [4.83, 7.99, 18.27], [1.86, 3.75, 18.72], [1.72, 0.44, 18.86], [3.05, 6.37, 19.72], [5.32, 2.02, 19.77], [0.0, 0.0, 20.03], [5.94, 4.24, 20.03], [0.62, 6.46, 20.28], [2.89, 2.11, 20.34], [4.22, 8.04, 21.2], [4.08, 4.73, 21.33], [1.11, 0.49, 21.78], [1.25, 3.8, 21.92], [5.86, 6.35, 22.78], [3.58, 2.22, 22.83], [2.97, 4.24, 23.09], [2.97, 0.0, 23.09], [2.35, 6.26, 23.34], [0.08, 2.13, 23.4], [4.69, 4.68, 24.26], [4.83, 7.99, 24.39], [1.86, 3.75, 24.84], [1.72, 0.44, 24.98], [2.99, 6.35, 25.91], [5.34, 2.01, 25.86], [5.94, 0.01, 26.1], [5.88, 4.23, 26.19], [0.49, 6.46, 26.35], [2.92, 2.13, 26.37], [4.21, 8.11, 27.32], [3.95, 4.5, 27.3], [1.15, 0.47, 27.85], [1.06, 3.97, 28.32], [5.96, 6.55, 28.86], [3.49, 2.04, 28.77], [2.94, 4.26, 29.21], [2.95, 8.51, 29.1], [2.48, 6.52, 28.87], [-0.02, 1.95, 29.59], [4.61, 8.18, 30.32], [1.69, 0.47, 30.65], [5.11, 3.38, 49.45], [3.34, 4.24, 48.53], [3.56, 2.27, 47.61], [4.55, 5.1, 47.11], [2.36, 1.41, 46.19], [2.14, 3.38, 45.27], [5.11, 3.38, 44.76], [3.34, 4.24, 43.84], [3.56, 2.27, 42.92], [4.55, 5.1, 42.41], [2.36, 1.41, 41.5], [2.14, 3.38, 40.58], [5.11, 3.38, 40.07], [3.34, 4.24, 39.15], [3.56, 2.27, 38.23], [4.55, 5.1, 37.72], [2.36, 1.41, 36.8], [2.12, 3.35, 35.92], [5.1, 3.4, 35.35], [3.28, 4.25, 34.5], [3.52, 2.25, 33.65], [4.41, 5.33, 33.16], [0.09, 4.12, 32.38], [1.59, 3.26, 31.13], [3.13, 6.21, 49.45], [1.37, 7.06, 48.53], [1.58, 5.1, 47.61], [2.57, 7.92, 47.11], [0.38, 4.24, 46.19], [0.16, 6.21, 45.27], [3.13, 6.21, 44.76], [1.37, 7.06, 43.84], [1.58, 5.1, 42.92], [2.57, 7.92, 42.41], [0.38, 4.24, 41.5], [0.16, 6.21, 40.58], [3.13, 6.21, 40.07], [1.37, 7.06, 39.15], [1.58, 5.1, 38.23], [2.57, 7.92, 37.72], [0.38, 4.24, 36.8], [0.13, 6.2, 35.85], [3.05, 6.16, 35.47], [1.44, 7.07, 34.44], [1.52, 5.1, 33.57], [2.84, 7.95, 33.11], [4.5, 7.15, 32.04], [-0.05, 5.78, 31.11], [1.15, 0.55, 49.45], [5.32, 1.41, 48.53], [5.54, 7.92, 47.61], [0.59, 2.27, 47.11], [4.33, 7.06, 46.19], [4.12, 0.55, 45.27], [1.15, 0.55, 44.76], [5.32, 1.41, 43.84], [5.54, 7.92, 42.92], [0.59, 2.27, 42.41], [4.33, 7.06, 41.5], [4.12, 0.55, 40.58], [1.15, 0.55, 40.07], [5.32, 1.41, 39.15], [5.54, 7.92, 38.23], [0.59, 2.27, 37.72], [4.33, 7.06, 36.8], [4.09, 0.52, 35.9], [1.12, 0.48, 35.45], [5.33, 1.38, 34.54], [5.72, 8.01, 33.43], [0.71, 2.23, 33.26], [2.36, 1.47, 32.18], [4.66, 3.04, 31.31]], "largest_force_eV_per_A": 0.055}, "notes_on_the_results": {"warnings": ["SrBiO₃'s bare levels, and so the dipole, are those of its partly filled plane, and may be far from a real surface's. So may the line-up, where the crystals hardly bond.", "The joined cell has rearranged, moving an atom of F in MnF₂ by 2.5 Å, and another search could end elsewhere.", "The crystals have begun to react or mix, and the values include that. These atoms have lost at least half of their shortest bonds to their own crystal, and are bonded to the other: 1 F of MnF₂ (from Mn to Sr)."]}, "run_times": ["structure search with the learned potential PET-MAD and D3 (152 atoms): 406 s on 16 vCPUs (AMD EPYC).", "r²SCAN+rVV10 potentials and edges of a bulk crystal in our DFT code, 2 runs (6 to 20 atoms): 6 to 9 s each on 16 vCPUs (AMD EPYC).", "HSE06 band edges of a bulk crystal in our DFT code (20 atoms): 9 s on 60 vCPUs (AMD EPYC).", "HSE06 band edges of a bulk crystal in our DFT code (6 atoms): 20 s on 16 vCPUs (Intel Xeon).", "r²SCAN+rVV10 relaxation of a slab in our DFT code, 7 runs (72 to 152 atoms): 73 to 3,625 s each on 16 vCPUs (AMD EPYC).", "r²SCAN+rVV10 single point of a slab in our DFT code, 2 runs (152 atoms): 404 to 510 s each on 60 vCPUs (Intel Xeon).", "r²SCAN+rVV10 single point of a slab in our DFT code, 3 runs (72 to 80 atoms): 66 to 70 s each on 16 vCPUs (AMD EPYC)."]}